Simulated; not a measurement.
{"material": "P4/mmm MnPt(101) on C2/c CaGa₄O₇(100)", "family": "metals on semiconductors and insulators", "design": {"substrate": "CaGa4O7", "film": "MnPt", "fit": 1}, "method": "One abrupt interface between two stoichiometric slabs in vacuum, at 0 K, with the film strained to the substrate. Indices are on the axes of each space group's standard setting. Each crystal was relaxed beforehand in r²SCAN+rVV10 in VASP. The learned potential PET-MAD ranked its faces and endings, and with D3 chose the arrangement, and but for magnetic metals and some other magnets set the film's thinning and inner displacements and each slab's far face, which DFT holds as they are. r²SCAN+rVV10 in our DFT code (PAW, 480 eV, dipole correction) relaxed up to 6 Å on each side of the interface, and the same atoms of each slab alone, for up to three pairs of endings. The values are those of the pair with the highest work of separation less the cost of its two cuts, which is the potential's less what the bare slabs gain in DFT. Band edges are those of the unstrained bulk crystals in HSE06, plus any spin–orbit shift from r²SCAN in VASP, lined up by the atoms' potentials in each slab's middle, and followed to the interface along any field there.", "check_against_measurements": {"summary": "The barriers were compared with published measurements on 249 pairs, whatever face was measured and with a pair's two barriers related by its measured gap, and were 0.45 eV off for electrons and 0.53 for holes (root mean square), with the largest misses on wide gaps. Their differences between two substrates under one metal beat predicting none, though for electrons only narrowly without the gaps of over 5 eV, but those between two metals on one substrate didn't: they were 0.44 eV off against 0.38, though 70% of those measured at 0.2 eV or more had the right sign. The works were compared with those of 62 pairs, mostly from liquid drops on ceramics or glass and then raised by 28% (the median by which the solid metals' calculated surface energies exceed their liquids' measured surface tensions), and were 0.76 J/m² too high on average, most of all on nitrides, SiC and diamond, and their differences were worse than predicting none (1.04 against 0.54 J/m²). The dipole is unchecked. Where two metals' barriers were calculated to differ by 0.65 eV or more, the measured difference was typically a third of that, so a ranking of metals is the calculation's, and may not hold in real contacts. The 25 electron barriers that were calculated at 0.6 eV or less, with 1.5 eV or more for holes, were 0.5 eV too low on average. About a fifth of the library was added after this comparison: most of its magnets, ordered alloys and semimetals, every crystal of over 24 atoms, and those with Pr, Nd or a noble gas. Eleven electron barriers with those metals, seven of them Cr's, were then 0.77 eV off, or 0.43 without Cr on BN, which was 2.2 eV too low. Three more were stopped unfinished.", "properties": {"electron barrier": {"bar": "missed, with an error in a change of substrate of 0.63 eV, against a bar of 0.40 and 1.31 for predicting no change", "least_change_taken_as_resolved": "0.65 eV"}, "hole barrier": {"bar": "missed, with an error in a change of substrate of 0.80 eV, against a bar of 0.40 and 1.71 for predicting no change", "least_change_taken_as_resolved": "0.8 eV"}}, "failed": {"a barrier's change between two metals on one substrate": "an error of 0.44 eV, against a bar of 0.40 and 0.38 for predicting no change", "work of separation": "an error in a change of 1.04 J/m², against a bar of 0.45 and 0.54 for predicting no change"}}, "known_limit": "Against measurements of liquid metals on crystals with a gap, this method's works of separation did worse than predicting no change. They are those of ideal, clean faces, and can be many times the measured ones, above all on diamond, SiC and nitrides.", "warnings": ["r²SCAN often makes a magnetic metal's moments too large, as it may MnPt's.", "Nothing tests how far the two crystals would react in time, or whether this interface could be grown. Other faces, endings or oxygen contents can give very different values."], "caution": "Some of these results are doubtful; see the notes after them.", "substrate": {"formula": "CaGa4O7", "space_group": "C2/c", "lattice_lengths_A": [13.099, 9.117, 5.619], "face": "(100)", "cells_in_the_ending": 1, "outer_planes_before_relaxing": "O₂, Ga₂ at 0.4 Å, Ga₂O₄ at 1.0 Å, Ca₂O₂ at 2.4 Å", "on_the_relaxed_bare_face": "each element's outermost atom lies at a depth of 0.0 Å for O, 0.7 Å for Ga and 2.3 Å for Ca", "hse06_gap_eV": 4.48, "r2scan_rvv10_gap_without_spin_orbit_coupling_eV": 3.27, "spin_orbit_coupling_included": true, "bare_ionisation_energy_eV": 8.28, "bare_electron_affinity_eV": 3.8}, "film": {"formula": "MnPt", "space_group": "P4/mmm", "lattice_lengths_A": [2.826, 2.826, 3.649], "face": "(101)", "cells_in_the_ending": 1, "outer_planes_before_relaxing": "Mn₂Pt₂, Mn₂Pt₂ at 2.2 Å", "on_the_relaxed_bare_face": "each element's outermost atom lies at a depth of 0.0 Å for Mn and 0.1 Å for Pt", "note": "The lattice lengths are the unstrained crystal's, and the bare levels the strained film's.", "bare_work_function_eV": 5.06}, "fit": "2 cells of MnPt(101) on 1 of CaGa₄O₇(100), with [010] along [001], in 51.2 Å² and 120 atoms; the film is strained by −0.6% and −1.2% in the plane and +1.0% along its normal", "values": {"electron_barrier_eV": 1.54, "hole_barrier_eV": 2.94, "work_of_separation_J_per_m2": 1.81, "shortest_distance_across_A": 1.88, "interface_dipole_eV": -0.28}, "standard_errors": {}, "definitions": {"electron_barrier_eV": "The substrate's conduction edge less the Fermi level.", "hole_barrier_eV": "The Fermi level less the substrate's valence edge.", "work_of_separation_J_per_m2": "The energy to part the interface into two relaxed slabs, with the film still strained.", "shortest_distance_across_A": "The shortest distance between an atom of the substrate and one of the film.", "interface_dipole_eV": "How far joining raises the film's levels against the substrate's, from where a common vacuum level puts them."}, "search": ["the learned potential PET-MAD, with D3's dispersion, relaxed 32 placings of 3 pairs of endings, and has a work of separation of 2.80 J/m² for this one", "CaGa₄O₇ ends, before relaxing and in one cell of its face, in O₂, Ga₂ at 0.4 Å, Ga₂O₄ at 1.0 Å, Ca₂O₂ at 2.4 Å", "MnPt ends, before relaxing and in one cell of its face, in Mn₂Pt₂, Mn₂Pt₂ at 2.2 Å", "MnPt's (101) is (111) on the fcc-like axes that are often used for it", "the potential has no spin, and was given V in place of Mn", "in the search, magnetic MnPt kept its bulk's structure throughout"], "other_endings": ["in the same DFT with CaGa₄O₇ ending in Ca₂O₂, Ga₂O₄ at 1.5 Å, Ga₂ at 2.0 Å, O₂ at 2.4 Å, which ranks 0.40 J/m² behind: electron barrier 1.07 eV, hole barrier 3.41 eV, dipole +2.25 eV and work of separation 1.45 J/m², with a bare ionisation energy of 6.22 eV for CaGa₄O₇ and Mn–O nearest across (its joined cell's furthest atom, of Ca, moved 0.77 Å)"], "bonding": "shortest distance across 1.88 Å (Mn–O, the film's atom first); contacts within 1.17 times their covalent radii and 0.7 Å of both atoms' shortest: Mn–O 7.8 per nm² at 1.88–1.93 Å, Pt–Ga 11.7 per nm² at 2.56–2.67 Å", "magnetism": ["bulk MnPt is antiferromagnetic, with 4.0 µB on Mn, which came lowest from 6 collinear starts in VASP's r²SCAN before it was relaxed, by 72 meV for each magnetic atom; longer and non-collinear orders weren't tried, and the real crystal's may differ", "in our DFT code's spheres, which differ from VASP's, its magnetic atoms nearest the interface have 3.2 to 3.4 µB on Mn, against 4.2 µB on Mn at the bare face; inside the slab they have 4.0 µB on Mn", "MnPt's cells are counted as magnetic ones, and its slab's moments needn't cancel", "with spins started as in the bulk, the joined cell has 0.0 µB, and its parts 0.0"], "moments_of_the_structures_atoms_bohr_magnetons": [-0.0, -0.0, -0.0, -0.0, -0.0, 0.0, -0.0, -0.0, -0.0, -0.0, 0.0, 0.0, 0.0, 0.0, 0.0, 0.0, 0.0, 0.0, 0.0, 0.0, 0.0, 0.0, 0.0, 0.0, 0.0, 0.0, -0.0, 0.0, 0.0, 0.0, 0.0, 0.0, 0.0, 0.0, 0.0, 0.0, 0.0, 0.0, 0.0, 0.0, 0.0, 0.0, 0.0, 0.0, 0.0, 0.0, 0.0, 0.0, -0.0, 0.0, -0.0, -0.0, 0.0, -0.0, -0.0, 0.0, 0.0, 0.0, -0.0, -0.0, -0.0, -0.0, -0.04, -0.05, -0.01, 0.01, 0.0, -0.0, -0.0, 0.0, 0.03, 0.05, 4.15, -0.0, -4.15, -0.0, 4.03, -0.0, -4.03, -0.0, 4.0, -0.0, -4.0, -0.0, 3.98, -0.0, -3.99, -0.0, 3.95, -0.0, -3.97, -0.0, 3.42, 0.0, -3.23, -0.0, 4.15, -0.0, -4.15, -0.0, 4.03, -0.0, -4.03, -0.0, 4.0, -0.0, -4.0, -0.0, 3.99, -0.0, -3.99, -0.0, 3.96, -0.01, -3.96, -0.0, 3.29, 0.0, -3.36, 0.0], "structure": {"cell_A": [[5.619, 0.0, 0.0], [0.0, 9.117, 0.0], [0.0, 0.0, 43.2]], "symbols": "O O Ga Ga Ga Ga O O O O Ca Ca O O O O O O Ga Ga Ga Ga O O O O Ga Ga Ga Ga O O O O Ca Ca O O O O O O Ga Ga Ga Ga O O O O Ga Ga Ga Ga O O O O Ca Ca O O O O O O Ga Ga Ga Ga O O Mn Pt Mn Pt Mn Pt Mn Pt Mn Pt Mn Pt Mn Pt Mn Pt Mn Pt Mn Pt Mn Pt Mn Pt Mn Pt Mn Pt Mn Pt Mn Pt Mn Pt Mn Pt Mn Pt Mn Pt Mn Pt Mn Pt Mn Pt Mn Pt", "substrate_atoms": 72, "positions_from_the_learned_potential_A": [[2.09, 5.29, 6.67], [4.9, 3.83, 6.67], [0.72, 8.23, 7.36], [3.53, 0.88, 7.37], [0.45, 5.01, 7.34], [3.26, 4.1, 7.34], [2.48, 8.51, 7.49], [5.29, 0.6, 7.49], [5.39, 6.77, 7.54], [2.58, 2.34, 7.54], [0.81, 2.08, 9.0], [3.62, 7.04, 9.01], [0.5, 4.29, 9.1], [3.31, 4.82, 9.1], [4.61, 2.23, 10.38], [1.8, 6.89, 10.38], [2.04, 0.62, 10.38], [4.85, 8.5, 10.39], [4.15, 3.98, 10.48], [1.34, 5.13, 10.48], [3.77, 0.75, 11.01], [0.96, 8.36, 11.01], [2.46, 3.98, 11.43], [5.26, 5.14, 11.43], [3.73, 0.58, 12.88], [0.93, 8.54, 12.88], [2.35, 3.78, 13.29], [5.16, 5.34, 13.29], [2.08, 0.57, 13.79], [4.89, 8.54, 13.79], [4.07, 3.96, 13.88], [1.26, 5.16, 13.88], [1.49, 2.28, 13.88], [4.3, 6.84, 13.88], [2.53, 6.43, 15.32], [5.34, 2.69, 15.32], [2.53, 8.78, 15.32], [5.34, 0.34, 15.32], [0.76, 6.84, 16.76], [3.57, 2.28, 16.76], [3.8, 5.16, 16.76], [0.99, 3.96, 16.76], [0.17, 8.54, 16.85], [2.98, 0.57, 16.85], [5.53, 5.34, 17.35], [2.72, 3.78, 17.35], [4.14, 8.54, 17.76], [1.33, 0.58, 17.76], [5.51, 5.11, 19.29], [2.7, 4.0, 19.29], [4.05, 8.43, 19.63], [1.24, 0.68, 19.63], [3.84, 5.26, 20.1], [1.03, 3.86, 20.1], [0.24, 8.29, 19.83], [3.05, 0.83, 19.83], [3.17, 6.91, 20.25], [0.36, 2.2, 20.25], [3.89, 2.07, 21.43], [1.09, 7.04, 21.42], [4.17, 4.46, 21.8], [1.36, 4.65, 21.8], [5.6, 2.36, 23.3], [2.8, 6.75, 23.3], [4.55, 9.08, 22.05], [1.75, 0.03, 22.05], [0.03, 4.27, 23.15], [2.84, 4.83, 23.15], [0.34, 0.5, 23.13], [3.15, 8.61, 23.13], [2.85, 2.37, 23.56], [0.06, 6.82, 23.57], [0.07, 2.87, 36.53], [4.28, 0.59, 36.53], [0.07, 7.43, 36.53], [1.47, 0.59, 36.53], [0.07, 0.02, 34.28], [1.47, 2.3, 34.28], [0.07, 4.58, 34.28], [4.28, 2.3, 34.28], [0.07, 6.29, 32.02], [4.28, 4.01, 32.02], [0.07, 1.73, 32.02], [1.47, 4.01, 32.02], [0.07, 3.44, 29.76], [4.28, 1.16, 29.76], [0.07, 8.0, 29.76], [1.47, 1.16, 29.76], [0.07, 0.59, 27.51], [1.47, 2.87, 27.51], [0.07, 5.15, 27.51], [4.28, 2.87, 27.51], [0.07, 6.86, 25.25], [4.28, 4.58, 25.25], [0.07, 2.3, 25.25], [4.28, 0.02, 25.25], [2.87, 7.43, 36.53], [1.47, 5.15, 36.53], [2.87, 2.87, 36.53], [4.28, 5.15, 36.53], [2.87, 4.58, 34.28], [4.28, 6.86, 34.28], [2.87, 0.02, 34.28], [1.47, 6.86, 34.28], [2.87, 1.73, 32.02], [1.47, 8.57, 32.02], [2.87, 6.29, 32.02], [4.28, 8.57, 32.02], [2.87, 8.0, 29.76], [1.47, 5.72, 29.76], [2.87, 3.44, 29.76], [4.28, 5.72, 29.76], [2.87, 5.15, 27.51], [4.28, 7.43, 27.51], [2.87, 0.59, 27.51], [1.47, 7.43, 27.51], [2.87, 2.3, 25.25], [1.47, 0.02, 25.25], [2.87, 6.86, 25.25], [1.47, 4.58, 25.25]], "relaxed_positions_A": [[2.09, 5.29, 6.67], [4.9, 3.83, 6.67], [0.72, 8.23, 7.36], [3.53, 0.88, 7.37], [0.45, 5.01, 7.34], [3.26, 4.1, 7.34], [2.48, 8.51, 7.49], [5.29, 0.6, 7.49], [5.39, 6.77, 7.54], [2.58, 2.34, 7.54], [0.81, 2.08, 9.0], [3.62, 7.04, 9.01], [0.5, 4.29, 9.1], [3.31, 4.82, 9.1], [4.61, 2.23, 10.38], [1.8, 6.89, 10.38], [2.04, 0.62, 10.38], [4.85, 8.5, 10.39], [4.15, 3.98, 10.48], [1.34, 5.13, 10.48], [3.77, 0.75, 11.01], [0.96, 8.36, 11.01], [2.46, 3.98, 11.43], [5.26, 5.14, 11.43], [3.73, 0.58, 12.88], [0.93, 8.54, 12.88], [2.35, 3.78, 13.29], [5.16, 5.34, 13.29], [2.08, 0.57, 13.79], [4.89, 8.54, 13.79], [4.07, 3.96, 13.88], [1.26, 5.16, 13.88], [1.49, 2.28, 13.88], [4.3, 6.84, 13.88], [2.53, 6.43, 15.32], [5.34, 2.69, 15.32], [2.53, 8.78, 15.32], [5.34, 0.34, 15.32], [0.76, 6.84, 16.76], [3.57, 2.28, 16.76], [3.8, 5.16, 16.76], [0.99, 3.96, 16.76], [0.17, 8.54, 16.85], [2.98, 0.57, 16.85], [5.53, 5.34, 17.35], [2.72, 3.78, 17.35], [4.14, 8.54, 17.76], [1.33, 0.58, 17.76], [5.4, 5.02, 19.26], [2.59, 4.12, 19.26], [4.12, 8.41, 19.61], [1.3, 0.72, 19.61], [3.79, 5.24, 20.18], [0.97, 3.89, 20.17], [0.31, 8.32, 19.86], [3.11, 0.81, 19.85], [3.31, 6.96, 20.43], [0.48, 2.17, 20.39], [3.96, 1.84, 21.66], [1.14, 7.28, 21.66], [3.94, 4.36, 21.84], [1.13, 4.76, 21.84], [5.41, 2.53, 23.34], [2.6, 6.58, 23.34], [5.22, 9.13, 22.35], [2.41, -0.02, 22.34], [-0.29, 4.61, 23.18], [2.52, 4.53, 23.18], [1.05, 1.01, 23.12], [3.85, 8.05, 23.04], [2.42, 2.51, 23.27], [-0.4, 6.61, 23.27], [-0.3, 2.68, 36.59], [3.91, 0.4, 36.59], [-0.3, 7.24, 36.59], [1.11, 0.4, 36.59], [-0.3, -0.17, 34.34], [1.11, 2.11, 34.34], [-0.3, 4.39, 34.34], [3.91, 2.11, 34.34], [-0.3, 6.1, 32.08], [3.91, 3.82, 32.08], [-0.3, 1.54, 32.08], [1.11, 3.82, 32.08], [-0.3, 3.25, 29.82], [3.91, 0.98, 29.86], [-0.3, 7.81, 29.82], [1.11, 0.98, 29.85], [-0.3, 0.42, 27.63], [1.11, 2.68, 27.56], [-0.3, 4.98, 27.63], [3.91, 2.67, 27.56], [-0.26, 6.81, 25.19], [3.92, 4.49, 25.44], [-0.34, 2.28, 25.2], [3.91, -0.04, 25.45], [2.51, 7.24, 36.59], [1.11, 4.96, 36.59], [2.51, 2.68, 36.59], [3.91, 4.96, 36.59], [2.51, 4.39, 34.34], [3.91, 6.67, 34.34], [2.51, -0.17, 34.34], [1.11, 6.67, 34.34], [2.51, 1.54, 32.08], [1.11, 8.38, 32.08], [2.51, 6.1, 32.08], [3.91, 8.38, 32.08], [2.51, 7.81, 29.82], [1.11, 5.54, 29.86], [2.51, 3.25, 29.82], [3.92, 5.54, 29.85], [2.51, 4.98, 27.63], [3.92, 7.22, 27.55], [2.51, 0.42, 27.63], [1.1, 7.24, 27.56], [2.55, 2.27, 25.16], [1.1, 0.01, 25.47], [2.47, 6.8, 25.23], [1.1, 4.5, 25.43]], "largest_force_eV_per_A": 0.054}, "notes_on_the_results": {"warnings": ["The slab of CaGa₄O₇ carries a field, by which its levels are put 0.19 eV lower at the interface than in its middle. The values are less sure for that.", "The joined cell has rearranged, moving an atom of O in CaGa₄O₇ by 3.8 Å, and another search could end elsewhere."]}, "run_times": ["structure search with the learned potential PET-MAD and D3 (120 atoms): 404 s on 16 vCPUs (AMD EPYC).", "r²SCAN+rVV10 potentials and edges of a bulk crystal in our DFT code (24 atoms): 10 s on 16 vCPUs (AMD EPYC).", "HSE06 band edges of a bulk crystal in our DFT code (24 atoms): 11 s on 60 vCPUs (AMD EPYC).", "r²SCAN+rVV10 relaxation of a slab in our DFT code, 7 runs (48 to 120 atoms): 50 to 2,618 s each on 16 vCPUs (AMD EPYC, Intel Xeon).", "r²SCAN+rVV10 single point of a slab in our DFT code, 2 runs (120 atoms): 340 to 664 s each on 60 vCPUs (Intel Xeon).", "r²SCAN+rVV10 single point of a slab in our DFT code, 3 runs (48 to 72 atoms): 80 to 184 s each on 16 vCPUs (AMD EPYC, Intel Xeon)."]}